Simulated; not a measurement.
{"property": "nucleation of a metal on a surface: a small cluster, flat against heaped", "metal": "W", "atoms": 3, "substrate": "bare AlN(10-10)", "series": ["W clusters on bare AlN(10-10), by the number of atoms", "Clusters of 3 atoms on bare AlN(10-10), by the metal", "Clusters of 3 W atoms, by the substrate"], "slab": "The slab was cut from the bulk crystal, with 4 bilayers and a bare, relaxed back. The lowest 2 are held. Its cell has 96 atoms.", "method": "Plane-wave PAW DFT, with a dipole correction, a 2×2 k-mesh and 0.03 eV of Gaussian smearing, from which the energies are extrapolated to none. r²SCAN+rVV10 (cutoff 510 eV) chose the structures. PBEsol (510 eV) and rev-vdW-DF2 (510 eV) relaxed those again wherever they give a value, with no wider search. All are on r²SCAN+rVV10's lattice. In the DFT code each final energy had a search for lower electronic states with collinear spins, which doesn't try every magnetic order. There is no spin–orbit, zero-point or thermal term, and no vibrations were calculated. The free atom is in each method's lowest state, which needn't be the real atom's.", "search": "The learned potentials PET-MAD-S v1.6.0 and PET-OMat-S v1.0.0 (with D3) and a third one relaxed 370 random, grown and altered starts, and any that split or came within 4.3 Å of its periodic image was dropped. r²SCAN+rVV10 at 450 eV on a 1×1 k-mesh shifted off Γ began to relax 16 of their low structures, and went on with 5, of which 2 had the full settings. A potential also chose some of the relaxations' steps, but every structure here ends on DFT's own forces (at most 0.06 eV/Å, or 0.08 in the other relaxed methods).", "definitions": "A cluster is heaped if an atom sits on top of others, or stands over 1.2 Å above one and clearly further from the slab, so an upright one counts. Any other is called flat, and can be tilted, puckered or even three-dimensional. Either may be a saddle. One under which a bond of the slab has parted counts apart, as reacted. Reactions, alloying and defects weren't searched for. But for their difference, the energies are of the lower of flat and heaped, and a positive binding is a gain.", "known_errors": "This method missed our own marks against measurements. In r²SCAN+rVV10, dimers' binding on metals had a median error of 47% (0.09 eV; always guessing the measured median gives 34%), too strong in 6 of 14, with the right sign in 10 of 11 changes over 0.1 eV. Lone atoms' binding, nearly all on metals, had a median error of 26% (0.53 eV; always guessing the measured median gives 15%), too strong in 21 of 26, with the right sign in 48 of 62 changes over 0.1 eV. Whether the flat cluster of six is the lower gave the observed wetting in 50 of 59 pairs, and wrongly said 'wets' in 9 and 'does not wet' in 0, while guessing that metals alone are wetted gets 50. No nitride, silica or passivated face was among these. A search of twice the effort from another seed, on 25 random pairs of this sort, ended over 0.1 eV lower for 8 of 129 structures and as much higher for 1 (by at most 1.2 eV, or 11% of that one's binding against free atoms). It found 6 forms that the first hadn't, and missed 3. With a denser mesh (and a metal one layer thicker) or a wider sheet, the binding per atom of 12 clusters of four against free atoms moved by at most 0.09 eV (2%). Heaped less flat moved by at most 0.11 eV (10% of its mean size), but for one case whose new search missed the lowest heap, by 2.0 eV.", "energies_eV": {"heaped less flat, for the whole cluster (positive if flat is lower)": {"r²SCAN+rVV10": 1.38, "PBEsol": 1.18, "rev-vdW-DF2": 1.15}, "binding per atom, against lone adatoms": {"r²SCAN+rVV10": 1.87, "PBEsol": 2.03, "rev-vdW-DF2": 2.02}, "binding of the last atom, against a lone adatom": {"r²SCAN+rVV10": 2.68, "PBEsol": 2.85, "rev-vdW-DF2": 2.79}, "energy per atom over the bulk metal": {"r²SCAN+rVV10": 3.2, "PBEsol": 3.15, "rev-vdW-DF2": 2.96}, "binding per atom, against free atoms": {"r²SCAN+rVV10": 5.15, "PBEsol": 5.99, "rev-vdW-DF2": 5.77}}, "agreement_on_the_sign": {"heaped less flat, for the whole cluster (positive if flat is lower)": "all 3 methods agree", "binding per atom, against lone adatoms": "all 3 methods agree"}, "structures_in_r²SCAN+rVV10": {"surface_cell_ang": [[10.56, 0.0], [-4.69, 8.77]], "flat": {"shape": "planar", "raised_atoms": 0, "distances_between_neighbours_ang": [2.33, 2.33, 2.35], "each_atom's_nearest_in_the_slab_ang": ["Al 2.79, Al 2.79", "N 2.02", "N 2.02"], "heights_over_the_clean_slab's_highest_atom_but_H_ang": [2.43, 1.95, 1.95], "largest_move_of_a_slab_atom_but_H_ang": 0.33, "bader_charge_e": -0.12, "atoms'_Hirshfeld_moments_muB": [0.4, 0.6, 0.6], "moment_of_the_cell_muB": 2.0, "highest_filled_and_lowest_empty_level_on_the_mesh_from_the_vacuum_eV": [-4.14, -3.41], "binding_within_the_cluster_lifted_off_and_frozen_eV": 7.98, "binding_of_that_frozen_cluster_to_the_slab_eV": 7.46, "distance_to_its_periodic_image_ang": 8.1, "atoms_from_its_middle_ang": ["W 0.62 -1.15 0.32", "W 0.73 1.13 -0.16", "W -1.34 0.02 -0.16"], "nearest_slab_atoms_ang": ["N 1.05 1.31 -2.15", "N -1.67 -0.15 -2.14", "Al -0.70 -1.82 -2.05", "Al 1.90 -0.42 -2.05", "Al -0.60 1.12 -3.00"]}, "heaped": {"shape": "planar", "raised_atoms": 1, "distances_between_neighbours_ang": [2.27, 2.36, 2.47], "each_atom's_nearest_in_the_slab_ang": ["Al 3.99", "N 2.20, N 2.20", "Al 2.59, Al 2.60, N 2.83"], "heights_over_the_clean_slab's_highest_atom_but_H_ang": [3.67, 1.63, 1.82], "largest_move_of_a_slab_atom_but_H_ang": 0.26, "bader_charge_e": -0.17, "atoms'_Hirshfeld_moments_muB": [0.9, -0.5, -0.4], "moment_of_the_cell_muB": 0.0, "highest_filled_and_lowest_empty_level_on_the_mesh_from_the_vacuum_eV": [-3.89, -3.1], "binding_within_the_cluster_lifted_off_and_frozen_eV": 7.8, "binding_of_that_frozen_cluster_to_the_slab_eV": 6.26, "distance_to_its_periodic_image_ang": 7.5, "atoms_from_its_middle_ang": ["W -0.07 0.14 1.29", "W -0.55 1.02 -0.74", "W 0.61 -1.16 -0.55"], "nearest_slab_atoms_ang": ["N 0.52 2.14 -2.31", "N -2.07 0.76 -2.31", "Al -1.23 -0.96 -2.37", "Al 1.47 0.48 -2.37", "Al -1.06 1.98 -3.29", "N 0.41 -0.77 -3.35", "Al 1.29 -2.42 -3.25", "N 0.22 -3.63 -2.35", "N 2.89 -2.20 -2.35"]}}, "lone_adatom": {"binding_against_the_free_atom_eV": {"r²SCAN+rVV10": 3.28, "PBEsol": 3.96, "rev-vdW-DF2": 3.75}, "in_r²SCAN+rVV10": {"each_atom's_nearest_in_the_slab_ang": ["N 2.07, N 2.07"], "heights_over_the_clean_slab's_highest_atom_but_H_ang": [1.47], "largest_move_of_a_slab_atom_but_H_ang": 0.33, "bader_charge_e": 0.04, "atoms'_Hirshfeld_moments_muB": [2.0], "moment_of_the_cell_muB": 2.0, "highest_filled_and_lowest_empty_level_on_the_mesh_from_the_vacuum_eV": [-4.02, -3.0]}}, "free_atom's_unpaired_electrons": {"r²SCAN+rVV10": 6.0, "PBEsol": 6.0, "rev-vdW-DF2": 6.0, "HSE06+D3(BJ)": 6.0}, "bulk_metal_cohesive_energy_eV": {"r²SCAN+rVV10": 8.35, "PBEsol": 9.14, "rev-vdW-DF2": 8.73}, "clean_slab_in_r²SCAN+rVV10": {"band_edges_from_the_vacuum_on_a_2x2_mesh_through_Gamma_eV": [-5.83, -2.68]}, "other_runs": "Those of the lone adatom, the clean slab and the other references are in this pair's record of two atoms, and each smaller cluster's in its own.", "run_times": ["relaxations with a learned potential, and not DFT, 4 runs (99 atoms): 1 to 18 s each on one shared H100.", "search for a cluster's structures on the learned potential PET-MAD-S v1.6.0 (99 atoms): 689 s on 8 vCPUs (AMD EPYC).", "search for a cluster's structures on the learned potential PET-OMat-S v1.0.0 (99 atoms): 503 s on 8 vCPUs (Intel Xeon).", "r²SCAN+rVV10 points of a first look at a cluster, in the DFT code, 11 runs (99 atoms): 164 to 343 s each on 8 vCPUs (AMD EPYC, Intel Xeon).", "r²SCAN+rVV10 points of a first look at a cluster (first steps chosen on PET-MAD-S v1.6.0, corrected to them), in the DFT code, 3 runs (99 atoms): 194 to 211 s each on 8 vCPUs (AMD EPYC).", "r²SCAN+rVV10 points of a first look at a cluster (first steps chosen on PET-OMat-S v1.0.0, corrected to them), in the DFT code, 2 runs (99 atoms): 249 to 299 s each on 8 vCPUs (AMD EPYC).", "r²SCAN+rVV10 points that relax a cluster (first steps chosen on PET-MAD-S v1.6.0, corrected to them), in the DFT code, 3 runs (99 atoms): 82 to 237 s each on 8 vCPUs (AMD EPYC).", "r²SCAN+rVV10 points that relax a cluster (first steps chosen on PET-OMat-S v1.0.0, corrected to them), in the DFT code (99 atoms): 490 s on 8 vCPUs (AMD EPYC).", "r²SCAN+rVV10 points that relax a cluster, in the DFT code (99 atoms): 251 s on 8 vCPUs (AMD EPYC).", "r²SCAN+rVV10 points that relax a cluster, with the search for lower states (first steps chosen on PET-MAD-S v1.6.0, corrected to them), in the DFT code, 2 runs (99 atoms): 377 to 403 s each on 16 vCPUs (AMD EPYC).", "PBEsol points that relax a cluster, with the search for lower states (first steps chosen on PET-MAD-S v1.6.0, corrected to them), in the DFT code, 2 runs (99 atoms): 265 to 294 s each on 16 vCPUs (AMD EPYC).", "rev-vdW-DF2 points that relax a cluster, with the search for lower states (first steps chosen on PET-MAD-S v1.6.0, corrected to them), in the DFT code, 2 runs (99 atoms): 221 to 236 s each on 16 vCPUs (AMD EPYC).", "r²SCAN+rVV10 single points of a cluster lifted off its slab, with the search for lower states, in the DFT code, 2 runs (3 atoms): 207 to 254 s each on 8 vCPUs (AMD EPYC)."]}